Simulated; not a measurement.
{"material": "Pnma SrH₂(001) on P4mm PbTiO₃(100)", "family": "junctions of semiconductors and insulators", "design": {"substrate": "PbTiO3", "film": "SrH2", "fit": 1}, "method": "One abrupt interface between two stoichiometric slabs in vacuum, at 0 K, with the film strained to the substrate. Each crystal was relaxed beforehand in r²SCAN+rVV10 in VASP. The learned potential PET-MAD ranked its faces and endings, and with D3 chose the arrangement, and but for a ferromagnet set the film's thinning and inner displacements and each slab's far face, which DFT holds as they are. r²SCAN+rVV10 in our DFT code (PAW, 480 eV, dipole correction) relaxed up to 6 Å on each side of the interface, and the same atoms of each slab alone, for up to three pairs of endings. The values are those of the pair with the highest work of separation less what its two cuts cost in the potential. Band edges are those of the unstrained bulk crystals in HSE06, plus any spin–orbit shift from r²SCAN in VASP, lined up by the atoms' potentials in each slab's middle, and followed to the interface along any field there.", "check_against_measurements": {"summary": "The valence offsets were compared with published measurements on 103 pairs, whatever face was measured, and the conduction offsets on 40, many of them derived from measured gaps. They were 0.91 and 0.93 eV off (root mean square). Half of the valence offsets were within 0.38 eV, but 19 missed by over 1 eV, and the worst by 3.9 eV. Sorted afterwards, those with a face that is said to be made neutral by a partly filled plane, or with a warning of a field, did no better than predicting no change, and those with a gap of over 6 eV were about 1.2 eV off. The work and the dipole are unchecked. About a fifth of the library was added after this comparison: most of its magnets, ordered alloys and semimetals, every crystal of over 24 atoms, and those with Pr, Nd or a noble gas.", "properties": {"valence offset": {"bar": "missed, with a mean error in a change of 0.92 eV, against a bar of 0.35 and 1.76 for predicting no change", "least_change_taken_as_resolved": "0.95 eV"}, "conduction offset": {"bar": "missed, with a mean error in a change of 0.70 eV, against a bar of 0.35 and 1.42 for predicting no change", "least_change_taken_as_resolved": "0.95 eV"}}}, "known_limit": "Where a line on other endings gives only their values, their warnings weren't printed. Such an ending may have a field, charge in its bands, next to no gap or rearranged atoms, as about half of those in a test of junctions did.", "warnings": ["Nothing tests whether the two crystals would react, or whether this interface could be grown. Other faces, endings or oxygen contents can give very different values."], "substrate": {"formula": "PbTiO3", "space_group": "P4mm", "lattice_lengths_A": [3.895, 3.895, 4.133], "face": "(100)", "cells_in_the_ending": 1, "outer_planes_before_relaxing": "TiO₂, PbO at 1.9 Å", "hse06_gap_eV": 2.86, "spin_orbit_coupling_included": true, "bare_ionisation_energy_eV": 6.12, "bare_electron_affinity_eV": 3.27}, "film": {"formula": "SrH2", "space_group": "Pnma", "lattice_lengths_A": [6.319, 3.831, 7.287], "face": "(001)", "cells_in_the_ending": 1, "outer_planes_before_relaxing": "H, Sr at 0.5 Å, H at 0.8 Å, H at 1.8 Å", "hse06_gap_eV": 4.21, "spin_orbit_coupling_included": true, "bare_ionisation_energy_eV": 5.04, "bare_electron_affinity_eV": 0.83}, "fit": "2 cells of SrH₂(001) on 3 of PbTiO₃(100), with [010] along [010], in 48.3 Å² and 135 atoms; the film is strained by +1.7% and −1.9% in the plane and +0.2% along its normal", "values": {"valence_offset_eV": 1.06, "conduction_offset_eV": 2.41, "work_of_separation_J_per_m2": 1.42, "shortest_distance_across_A": 1.81, "interface_dipole_eV": -0.02, "alignment": "staggered (type II), with the lower conduction edge in PbTiO₃ and the higher valence edge in SrH₂"}, "standard_errors": {}, "definitions": {"valence_offset_eV": "The film's valence edge less the substrate's.", "conduction_offset_eV": "The film's conduction edge less the substrate's.", "work_of_separation_J_per_m2": "The energy to part the interface into two relaxed slabs, with the film still strained.", "shortest_distance_across_A": "The shortest distance between an atom of the substrate and one of the film.", "interface_dipole_eV": "How far joining raises the film's levels against the substrate's, from where a common vacuum level puts them."}, "search": ["the learned potential PET-MAD, with D3's dispersion, relaxed 32 placings of 2 pairs of endings, and has a work of separation of 1.51 J/m² for this one", "PbTiO₃ ends, before relaxing and in one cell of its face, in TiO₂, PbO at 1.9 Å", "SrH₂ ends, before relaxing and in one cell of its face, in H, Sr at 0.5 Å, H at 0.8 Å, H at 1.8 Å"], "other_endings": ["in the same DFT with PbTiO₃ ending in PbO, TiO₂ at 1.9 Å, which ranks 0.63 J/m² behind: valence offset −0.20 eV, conduction offset +1.15 eV, dipole −0.29 eV and work of separation 0.79 J/m²"], "bonding": "shortest distance across 1.81 Å (H–Ti, the film's atom first); contacts within 1.17 times their covalent radii and 0.7 Å of both atoms' shortest: H–Ti 4.1 per nm² at 1.81–1.83 Å, Sr–O 14.5 per nm² at 2.54–3.00 Å", "structure": {"cell_A": [[3.895, 0.0, 0.0], [0.0, 12.399, 0.0], [0.0, 0.0, 50.4]], "symbols": "Pb O Ti O O Pb O Ti O O Pb O Ti O O Pb O Ti O O Pb O Ti O O Pb O Ti O O Pb O Ti O O Pb O Ti O O Pb O Ti O O Pb O Ti O O Pb O Ti O O Pb O Ti O O Pb O Ti O O Pb O Ti O O Pb O Ti O O H Sr H H Sr H H Sr H H Sr H H Sr H H Sr H H Sr H H Sr H H Sr H H Sr H H Sr H H Sr H H Sr H H Sr H H Sr H H Sr H H Sr H H Sr H H Sr H H Sr H", "substrate_atoms": 75, "positions_from_the_learned_potential_A": [[0.01, 12.23, 7.15], [1.95, 2.58, 7.14], [1.95, 2.21, 8.99], [1.94, 0.44, 9.0], [3.89, 2.58, 9.02], [0.01, 12.38, 11.02], [1.94, 2.56, 10.99], [1.95, 2.23, 12.93], [1.95, 0.44, 12.93], [0.0, 2.54, 12.93], [0.0, 0.02, 14.87], [1.95, 2.54, 14.87], [1.95, 2.23, 16.82], [1.95, 0.44, 16.82], [0.0, 2.54, 16.82], [0.0, 0.02, 18.77], [1.95, 2.54, 18.77], [1.95, 2.23, 20.74], [1.95, 0.45, 20.75], [0.0, 2.54, 20.75], [3.89, 12.39, 22.79], [1.94, 2.56, 22.75], [1.96, 2.28, 24.74], [1.95, 0.54, 25.02], [3.89, 2.65, 24.71], [0.01, 3.96, 7.15], [1.95, 6.71, 7.14], [1.95, 6.35, 8.99], [1.94, 4.57, 9.0], [3.89, 6.71, 9.02], [0.01, 4.12, 11.02], [1.94, 6.69, 10.99], [1.95, 6.36, 12.93], [1.95, 4.58, 12.93], [0.0, 6.68, 12.93], [0.0, 4.15, 14.87], [1.95, 6.68, 14.87], [1.95, 6.36, 16.82], [1.95, 4.58, 16.82], [0.0, 6.68, 16.82], [0.0, 4.15, 18.77], [1.95, 6.68, 18.77], [1.95, 6.29, 20.64], [1.95, 4.54, 20.68], [0.0, 6.68, 20.68], [0.02, 4.09, 22.77], [1.94, 6.65, 22.55], [2.02, 6.52, 24.37], [1.93, 4.77, 24.82], [3.88, 6.62, 24.51], [0.01, 8.09, 7.15], [1.95, 10.85, 7.14], [1.95, 10.48, 8.99], [1.94, 8.7, 9.0], [3.89, 10.84, 9.02], [0.01, 8.25, 11.02], [1.94, 10.82, 10.99], [1.95, 10.5, 12.93], [1.95, 8.71, 12.93], [0.0, 10.81, 12.93], [0.0, 8.28, 14.87], [1.95, 10.81, 14.87], [1.95, 10.5, 16.82], [1.95, 8.71, 16.82], [0.0, 10.81, 16.82], [0.0, 8.28, 18.77], [1.95, 10.81, 18.77], [1.94, 10.57, 20.71], [1.94, 8.78, 20.75], [0.0, 10.85, 20.77], [0.03, 8.32, 22.51], [1.95, 10.87, 22.71], [1.93, 10.29, 24.58], [1.93, 8.56, 24.57], [3.89, 10.7, 24.64], [3.89, 9.71, 43.26], [1.94, 2.19, 42.82], [1.94, 12.19, 42.76], [3.89, 1.48, 41.59], [3.89, 11.49, 41.43], [1.93, 3.56, 40.79], [1.94, 0.47, 39.81], [3.89, 2.21, 39.31], [3.89, 10.84, 39.05], [1.94, 2.78, 38.03], [1.94, 11.4, 37.74], [3.88, 0.77, 37.23], [3.88, 10.07, 36.21], [1.94, 2.1, 35.71], [1.94, 12.08, 35.41], [3.89, 1.53, 34.38], [3.88, 11.51, 34.08], [1.94, 3.54, 33.58], [1.94, 0.44, 32.56], [3.88, 2.21, 32.06], [3.89, 10.83, 31.76], [1.94, 2.83, 30.93], [1.94, 11.36, 30.37], [3.89, 0.74, 30.04], [3.88, 10.12, 28.81], [1.94, 2.21, 28.68], [1.94, 12.32, 28.18], [3.89, 1.9, 27.44], [3.89, 12.03, 26.77], [1.95, 2.97, 26.42], [3.89, 3.51, 43.26], [1.94, 8.39, 42.82], [1.94, 5.99, 42.76], [3.89, 7.68, 41.59], [3.89, 5.29, 41.43], [1.93, 9.76, 40.79], [1.94, 6.67, 39.81], [3.89, 8.41, 39.31], [3.89, 4.64, 39.05], [1.94, 8.98, 38.03], [1.94, 5.2, 37.74], [3.88, 6.97, 37.23], [3.88, 3.87, 36.21], [1.94, 8.3, 35.71], [1.94, 5.88, 35.41], [3.89, 7.73, 34.38], [3.88, 5.31, 34.08], [1.94, 9.74, 33.58], [1.94, 6.64, 32.56], [3.88, 8.41, 32.06], [3.89, 4.63, 31.76], [1.94, 8.93, 30.67], [1.94, 5.19, 30.44], [3.89, 6.94, 29.99], [3.89, 3.8, 29.26], [1.91, 8.14, 28.24], [1.93, 5.4, 27.97], [3.86, 7.3, 27.16], [3.89, 4.66, 26.55], [1.95, 10.51, 26.41]], "relaxed_positions_A": [[0.01, 12.23, 7.15], [1.95, 2.58, 7.14], [1.95, 2.21, 8.99], [1.94, 0.44, 9.0], [3.89, 2.58, 9.02], [0.01, 12.38, 11.02], [1.94, 2.56, 10.99], [1.95, 2.23, 12.93], [1.95, 0.44, 12.93], [0.0, 2.54, 12.93], [0.0, 0.02, 14.87], [1.95, 2.54, 14.87], [1.95, 2.23, 16.82], [1.95, 0.44, 16.82], [0.0, 2.54, 16.82], [0.0, 0.02, 18.77], [1.95, 2.54, 18.77], [1.95, 2.24, 20.75], [1.95, 0.46, 20.74], [0.0, 2.54, 20.74], [3.89, 12.39, 22.79], [1.95, 2.55, 22.74], [1.95, 2.23, 24.73], [1.95, 0.49, 24.97], [3.89, 2.62, 24.69], [0.01, 3.96, 7.15], [1.95, 6.71, 7.14], [1.95, 6.35, 8.99], [1.94, 4.57, 9.0], [3.89, 6.71, 9.02], [0.01, 4.12, 11.02], [1.94, 6.69, 10.99], [1.95, 6.36, 12.93], [1.95, 4.58, 12.93], [0.0, 6.68, 12.93], [0.0, 4.15, 14.87], [1.95, 6.68, 14.87], [1.95, 6.36, 16.82], [1.95, 4.58, 16.82], [0.0, 6.68, 16.82], [0.0, 4.15, 18.77], [1.95, 6.68, 18.77], [1.95, 6.3, 20.65], [1.95, 4.55, 20.68], [-0.0, 6.68, 20.67], [0.02, 4.1, 22.8], [1.94, 6.65, 22.56], [2.02, 6.52, 24.4], [1.93, 4.78, 24.83], [3.88, 6.63, 24.43], [0.01, 8.09, 7.15], [1.95, 10.85, 7.14], [1.95, 10.48, 8.99], [1.94, 8.7, 9.0], [3.89, 10.84, 9.02], [0.01, 8.25, 11.02], [1.94, 10.82, 10.99], [1.95, 10.5, 12.93], [1.95, 8.71, 12.93], [0.0, 10.81, 12.93], [0.0, 8.28, 14.87], [1.95, 10.81, 14.87], [1.95, 10.5, 16.82], [1.95, 8.71, 16.82], [0.0, 10.81, 16.82], [0.0, 8.28, 18.77], [1.95, 10.81, 18.77], [1.95, 10.55, 20.72], [1.95, 8.77, 20.73], [-0.0, 10.85, 20.75], [0.02, 8.3, 22.57], [1.94, 10.87, 22.69], [1.94, 10.31, 24.58], [1.93, 8.58, 24.56], [3.89, 10.7, 24.63], [3.89, 9.68, 43.3], [1.94, 2.16, 42.86], [1.94, 12.16, 42.8], [3.88, 1.44, 41.63], [3.88, 11.46, 41.47], [1.93, 3.53, 40.83], [1.94, 0.44, 39.85], [3.88, 2.18, 39.35], [3.89, 10.81, 39.09], [1.94, 2.75, 38.07], [1.94, 11.37, 37.78], [3.88, 0.74, 37.27], [3.88, 10.04, 36.25], [1.94, 2.07, 35.75], [1.94, 12.05, 35.45], [3.89, 1.5, 34.42], [3.88, 11.48, 34.13], [1.94, 3.51, 33.62], [1.94, 0.41, 32.6], [3.88, 2.18, 32.1], [3.89, 10.8, 31.8], [1.94, 2.81, 30.93], [1.94, 11.32, 30.43], [3.89, 0.72, 30.02], [3.88, 10.07, 28.75], [1.94, 2.16, 28.72], [1.94, 12.26, 28.19], [3.89, 1.89, 27.41], [3.89, 11.98, 26.83], [1.94, 2.91, 26.41], [3.89, 3.48, 43.3], [1.94, 8.36, 42.86], [1.94, 5.96, 42.8], [3.88, 7.64, 41.63], [3.88, 5.26, 41.47], [1.93, 9.73, 40.83], [1.94, 6.64, 39.85], [3.88, 8.38, 39.35], [3.89, 4.61, 39.09], [1.94, 8.95, 38.07], [1.94, 5.17, 37.78], [3.88, 6.94, 37.27], [3.88, 3.84, 36.25], [1.94, 8.27, 35.75], [1.94, 5.85, 35.45], [3.89, 7.7, 34.42], [3.88, 5.28, 34.13], [1.94, 9.71, 33.62], [1.94, 6.61, 32.6], [3.88, 8.38, 32.1], [3.89, 4.6, 31.8], [1.93, 8.89, 30.66], [1.94, 5.18, 30.49], [3.89, 6.93, 29.94], [3.89, 3.8, 29.2], [1.91, 8.12, 28.28], [1.93, 5.4, 27.94], [3.85, 7.29, 27.06], [3.89, 4.58, 26.62], [1.94, 10.48, 26.4]], "largest_force_eV_per_A": 0.026}, "run_times": ["structure search with the learned potential PET-MAD and D3 (135 atoms): 305 s on 16 vCPUs (AMD EPYC).", "r²SCAN+rVV10 potentials and edges of a bulk crystal in our DFT code, 2 runs (5 to 12 atoms): 4 to 6 s each on 16 vCPUs (AMD EPYC, Intel Xeon).", "HSE06 band edges of a bulk crystal in our DFT code, 2 runs (5 to 12 atoms): 5 to 10 s each on 16 vCPUs (AMD EPYC).", "r²SCAN+rVV10 relaxation of a slab in our DFT code, 5 runs (60 to 135 atoms): 25 to 320 s each on 16 vCPUs (AMD EPYC).", "r²SCAN+rVV10 single point of a slab in our DFT code, 5 runs (60 to 135 atoms): 13 to 114 s each on 16 vCPUs (AMD EPYC)."]}